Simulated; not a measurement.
{"formula": "La7GeN5", "space_group": "Cmcm", "property": "magnetic ground state among collinear orders", "method": {"name": "r²SCAN", "program": "dft", "known_error": "On metals with no moment on V to Ni or in an f shell in our tests, it told rightly whether a magnet has a net moment or is an antiferromagnet in 4 of 7, gave moments to 7 of 18 that have no magnetic order, and made weak magnets' moments several times too large. Its competing phases and elements may have used any of our builds. Put on one zero, their energies agreed within 0.13 meV per atom in nine of ten, but about one magnetic run in fifty ended in another state."}, "notes": ["The moments are spins alone, and a site's is that within a sphere whose radius is about 0.4 of its atom's shortest bond.", "A label such as La1 counts that element's sites, in the structure's order.", "The polarisation is averaged over about 0.1 eV."], "caution": "Some of these results are doubtful; see the notes after them.", "structure": {"cell": {"a": 3.821, "b": 12.557, "c": 22.869}, "sites": [["La", "4c", 0, 0.4892, 0.25], ["La", "8f", 0, 0.0846, 0.6021], ["La", "8f", 0, 0.1794, 0.1627], ["La", "8f", 0, 0.3632, 0.5313], ["Ge", "4c", 0, 0.8038, 0.25], ["N", "4a", 0, 0, 0], ["N", "8f", 0, 0.2768, 0.0716], ["N", "8f", 0, 0.4484, 0.6403]], "relaxed_in": "r²SCAN", "starting_structure": "a guess, made by putting other elements into another crystal's structure, and relaxing or resizing it with learned potentials"}, "values": {"magnetic_order": "ferromagnetic", "kind_of_order_is_decided_in_this_method": false, "net_moment_μB_per_formula_unit": 0.57, "magnetisation_T": 0.024, "site_moments_μB": {"La1": 0.09}, "spin_polarisation_at_fermi_level_percent": 12, "list_of_orders": [{"order": "parallel spins", "energy_meV_per_magnetic_atom": -23}, {"order": "no moments", "energy_meV_per_magnetic_atom": 0}]}, "ground_state": {"method": "r²SCAN", "program": "dft", "energy_above_hull_meV_per_atom": 8}, "notes_on_the_results": {"notes": ["By their coarse meshes of k-points, the list's energies can be several meV off.", "The magnetic order is undecided, since a rougher run with opposed spins, which are slight within the atomic spheres, ended near or below parallel spins and wasn't followed up. The values are for the lowest of the other states. DFT often gives a metal weak moments that the real one lacks, so this one's may not be real.", "No state is clearly lower than this one, of those found from six collinear starts. The list's distances and energies, per magnetic atom, are from rougher runs with fewer k-points, on the structure relaxed from parallel spins. With the two compared states relaxed and with the full k-points, the best other state lies 25 meV per magnetic atom higher. Most of the moment lies outside the spheres of the atoms that count as magnetic, so these energies aren't couplings between those atoms' spins. One rougher run, whose opposed spins are slight within the atomic spheres, ended 0.2 meV per magnetic atom above parallel spins, and isn't counted among the other states. So parallel spins may lead by less or not at all. The atoms that count as magnetic here are 1/7 of the La."]}}